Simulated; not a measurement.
{"material": "P4₂/mnm CoF₂(100) on P6₃/mmc LiO(10-12)", "family": "junctions of semiconductors and insulators", "design": {"substrate": "LiO", "film": "CoF2", "fit": 1}, "method": "One abrupt interface between two stoichiometric slabs in vacuum, at 0 K, with the film strained to the substrate. Indices are on the axes of each space group's standard setting. Each crystal was relaxed beforehand in r²SCAN+rVV10 in VASP. The learned potential PET-MAD ranked its faces and endings, and with D3 chose the arrangement, and but for magnetic metals and some other magnets set the film's thinning and inner displacements and each slab's far face, which DFT holds as they are. r²SCAN+rVV10 in our DFT code (PAW, 480 eV, dipole correction) relaxed up to 6 Å on each side of the interface, and the same atoms of each slab alone, for up to three pairs of endings. The values are those of the pair with the highest work of separation less the cost of its two cuts, which is the potential's less what the bare slabs gain in DFT. Band edges are those of the unstrained bulk crystals in HSE06, plus any spin–orbit shift from r²SCAN in VASP, lined up by the atoms' potentials in each slab's middle, and followed to the interface along any field there.", "check_against_measurements": {"summary": "The valence offsets were compared with published measurements on 103 pairs, whatever face was measured, and the conduction offsets on 40, many of them derived from measured gaps. They were 0.91 and 0.93 eV off (root mean square). Half of the valence offsets were within 0.38 eV, but 19 missed by over 1 eV, and the worst by 3.9 eV. Sorted afterwards, those with a face that is said to be made neutral by a partly filled plane, or with a warning of a field, did no better than predicting no change, and those with a gap of over 6 eV were about 1.2 eV off. The work and the dipole are unchecked. About a fifth of the library was added after this comparison: most of its magnets, ordered alloys and semimetals, every crystal of over 24 atoms, and those with Pr, Nd or a noble gas.", "properties": {"valence offset": {"bar": "missed, with a mean error in a change of 0.92 eV, against a bar of 0.35 and 1.76 for predicting no change", "least_change_taken_as_resolved": "0.95 eV"}, "conduction offset": {"bar": "missed, with a mean error in a change of 0.70 eV, against a bar of 0.35 and 1.42 for predicting no change", "least_change_taken_as_resolved": "0.95 eV"}}}, "warnings": ["HSE06 can miss a magnet's gap by over 1 eV. It makes those of iron(III)'s and chromium(III)'s oxides too wide, and those of manganese(II)'s compounds too narrow.", "Nothing tests how far the two crystals would react in time, or whether this interface could be grown. Other faces, endings or oxygen contents can give very different values."], "caution": "Some of these results are doubtful; see the notes after them.", "substrate": {"formula": "LiO", "space_group": "P6_3/mmc", "lattice_lengths_A": [3.1, 3.1, 7.562], "face": "(10-12)", "cells_in_the_ending": 1, "outer_planes_before_relaxing": "O, LiO at 0.6 Å, Li₂O at 0.8 Å, Li at 1.2 Å", "on_the_relaxed_bare_face": "each element's outermost atom lies at a depth of 0.0 Å for O and 0.2 Å for Li", "hse06_gap_eV": 4.36, "r2scan_rvv10_gap_without_spin_orbit_coupling_eV": 2.72, "spin_orbit_coupling_included": false, "bare_ionisation_energy_eV": 6.34, "bare_electron_affinity_eV": 1.98}, "film": {"formula": "CoF2", "space_group": "P4_2/mnm", "lattice_lengths_A": [4.632, 4.632, 3.179], "face": "(100)", "cells_in_the_ending": 1, "outer_planes_before_relaxing": "F, Co at 0.9 Å, F at 1.8 Å, F at 2.3 Å", "on_the_relaxed_bare_face": "each element's outermost atom lies at a depth of 0.0 Å for F and 1.0 Å for Co", "space_group_note": "The group is that without the spins. The cell was relaxed in a magnetic order of lower symmetry.", "note": "The lattice lengths are the unstrained crystal's, and the bare levels the strained film's.", "hse06_gap_eV": 4.97, "r2scan_rvv10_gap_without_spin_orbit_coupling_eV": 1.71, "spin_orbit_coupling_included": false, "bare_ionisation_energy_eV": 8.14, "bare_electron_affinity_eV": 3.18}, "fit": "2 cells of CoF₂(100) on 1 of LiO(10-12), with [001] along [1-210], in 28.8 Å² and 112 atoms; the film is strained by +0.1% and −2.5% in the plane and +1.7% along its normal", "values": {"valence_offset_eV": 0.18, "conduction_offset_eV": 0.79, "work_of_separation_J_per_m2": 1.67, "shortest_distance_across_A": 1.78, "interface_dipole_eV": 1.98, "alignment": "staggered (type II), with the lower conduction edge in LiO and the higher valence edge in CoF₂"}, "standard_errors": {}, "definitions": {"valence_offset_eV": "The film's valence edge less the substrate's.", "conduction_offset_eV": "The film's conduction edge less the substrate's.", "work_of_separation_J_per_m2": "The energy to part the interface into two relaxed slabs, with the film still strained.", "shortest_distance_across_A": "The shortest distance between an atom of the substrate and one of the film.", "interface_dipole_eV": "How far joining raises the film's levels against the substrate's, from where a common vacuum level puts them."}, "search": ["the learned potential PET-MAD, with D3's dispersion, relaxed 32 placings of 2 pairs of endings, and has a work of separation of 1.72 J/m² for this one", "LiO ends, before relaxing and in one cell of its face, in O, LiO at 0.6 Å, Li₂O at 0.8 Å, Li at 1.2 Å", "CoF₂ ends, before relaxing and in one cell of its face, in F, Co at 0.9 Å, F at 1.8 Å, F at 2.3 Å", "the potential has no spin, and was given Zn in place of Co"], "other_endings": ["in the same DFT with LiO ending in LiO, Li at 0.4 Å, O at 1.2 Å, O at 1.7 Å (the cut goes through a plane of Li₂O₂, and leaves it partly filled, with LiO), which ranks 0.73 J/m² behind: valence offset −1.29 eV, conduction offset −0.68 eV, dipole +2.09 eV and work of separation 0.97 J/m², with a bare ionisation energy of 4.76 eV for LiO and F–Li nearest across (its joined cell's furthest atom, of F, moved 0.62 Å)"], "bonding": "shortest distance across 1.78 Å (F–Li, the film's atom first); contacts within 1.17 times their covalent radii and 0.7 Å of both atoms' shortest: F–Li 7.0 per nm² at 1.78–1.80 Å, Co–O 3.5 per nm² at 1.94 Å", "magnetism": ["bulk CoF₂ is antiferromagnetic, with 2.7 µB on Co, which came lowest from 7 collinear starts in VASP's r²SCAN before it was relaxed; longer and non-collinear orders weren't tried, and the real crystal's may differ", "in our DFT code's spheres, which differ from VASP's, its magnetic atoms nearest the interface have 2.5 to 2.6 µB on Co, against 2.5 µB on Co at the bare face; inside the slab they have 2.6 µB on Co", "CoF₂'s cells are counted as magnetic ones, and its slab's moments needn't cancel", "with spins started as in the bulk, the joined cell has 0.0 µB, and its parts 0.0"], "moments_of_the_structures_atoms_bohr_magnetons": [0.0, -0.0, -0.0, -0.0, 0.0, 0.0, -0.0, 0.0, 0.0, 0.0, -0.0, 0.0, 0.0, -0.0, -0.0, 0.0, -0.0, 0.0, -0.0, 0.0, 0.0, -0.0, -0.0, -0.0, -0.0, -0.0, -0.0, -0.0, -0.0, -0.0, 0.0, 0.0, 0.0, -0.0, 0.0, 0.0, 0.0, 0.0, -0.0, 0.0, 0.0, -0.0, 0.0, 0.0, -0.0, 0.0, 0.0, 0.0, -0.0, 0.0, 0.0, 0.0, 0.0, 0.0, 0.0, 0.0, 0.0, 0.0, -0.0, 0.0, 0.0, 0.03, -0.0, 0.07, -0.1, -2.52, -0.01, 0.02, 2.58, 0.03, -0.03, -2.59, -0.03, 0.03, 2.59, 0.03, -0.03, -2.59, -0.03, 0.03, 2.59, 0.03, -0.03, -2.57, -0.01, 0.02, 2.53, 0.05, -0.1, -2.52, -0.01, 0.02, 2.58, 0.03, -0.03, -2.59, -0.03, 0.03, 2.59, 0.03, -0.03, -2.58, -0.03, 0.03, 2.59, 0.02, -0.02, -2.58, -0.04, 0.05, 2.57, 0.07], "structure": {"cell_A": [[3.1, 0.0, 0.0], [0.0, 9.275, 0.0], [0.0, 0.0, 50.4]], "symbols": "O Li O Li Li O Li O O Li O Li Li O Li O O Li O Li Li O Li O O Li O Li Li O Li O O Li O Li Li O Li O O Li O Li Li O Li O O Li O Li Li O Li O O Li O Li Li O Li O F Co F F Co F F Co F F Co F F Co F F Co F F Co F F Co F F Co F F Co F F Co F F Co F F Co F F Co F F Co F F Co F", "substrate_atoms": 64, "positions_from_the_learned_potential_A": [[0.0, 1.16, 7.21], [1.56, 5.27, 7.43], [0.01, 6.24, 7.7], [1.54, 7.88, 7.85], [0.0, 2.79, 8.13], [3.1, 9.12, 7.97], [1.55, 0.95, 8.09], [0.01, 4.9, 8.47], [1.55, 2.67, 9.29], [0.0, 6.64, 9.6], [1.55, 7.76, 9.94], [3.1, 9.22, 9.98], [1.55, 4.55, 10.07], [1.55, 1.39, 10.11], [0.0, 2.48, 10.46], [1.55, 6.49, 10.79], [0.0, 4.19, 11.41], [1.55, 8.2, 11.83], [0.0, 0.07, 12.12], [1.55, 1.5, 12.2], [3.1, 6.14, 12.2], [3.1, 2.93, 12.28], [1.55, 4.08, 12.56], [0.0, 8.09, 13.01], [1.55, 5.74, 13.58], [3.1, 0.48, 14.02], [1.55, 1.62, 14.31], [3.1, 3.06, 14.39], [1.55, 7.69, 14.39], [1.55, 4.49, 14.47], [0.0, 5.63, 14.75], [1.55, 0.37, 15.2], [3.1, 7.3, 15.76], [1.55, 2.03, 16.21], [0.0, 3.18, 16.49], [1.55, 4.61, 16.58], [3.1, 9.25, 16.58], [3.1, 6.04, 16.66], [1.55, 7.19, 16.94], [0.0, 1.92, 17.39], [1.55, 8.85, 17.95], [3.1, 3.59, 18.4], [1.55, 4.73, 18.68], [3.1, 6.17, 18.76], [1.55, 1.53, 18.76], [1.55, 7.6, 18.85], [0.0, 8.74, 19.13], [1.55, 3.49, 19.56], [0.0, 1.16, 20.11], [1.55, 5.15, 20.57], [0.0, 6.27, 20.84], [1.54, 7.71, 20.93], [3.1, 3.09, 20.92], [0.0, 9.21, 21.0], [1.55, 1.02, 21.34], [0.0, 5.06, 21.75], [1.56, 2.74, 22.28], [0.0, 6.75, 22.79], [1.55, 7.85, 22.86], [3.08, 9.18, 23.2], [1.55, 4.8, 23.09], [1.56, 1.56, 23.25], [0.01, 2.5, 23.34], [1.55, 6.69, 23.84], [1.55, 6.02, 43.19], [0.0, 5.43, 42.21], [1.55, 4.36, 41.33], [0.0, 6.73, 40.69], [1.55, 3.07, 39.81], [0.0, 4.01, 38.89], [1.55, 6.33, 38.35], [0.0, 5.39, 37.43], [1.55, 4.5, 36.48], [0.0, 6.81, 36.02], [1.55, 3.08, 35.07], [0.0, 3.97, 34.13], [1.55, 6.29, 33.66], [0.0, 5.39, 32.72], [1.55, 4.5, 31.77], [0.0, 6.81, 31.31], [1.55, 3.08, 30.36], [0.0, 4.0, 29.4], [1.55, 6.33, 28.9], [0.0, 5.43, 28.0], [1.55, 4.44, 27.03], [0.0, 6.7, 26.48], [1.55, 7.72, 25.56], [0.01, 3.89, 24.52], [1.55, 1.38, 43.19], [0.0, 0.79, 42.21], [1.55, 9.0, 41.33], [0.0, 2.09, 40.69], [1.55, 7.71, 39.81], [0.0, 8.65, 38.89], [1.55, 1.69, 38.35], [0.0, 0.76, 37.43], [1.55, 9.14, 36.48], [0.0, 2.18, 36.02], [1.55, 7.71, 35.07], [0.0, 8.61, 34.13], [1.55, 1.65, 33.66], [0.0, 0.76, 32.72], [1.55, 9.14, 31.77], [0.0, 2.18, 31.31], [1.55, 7.71, 30.36], [0.0, 8.66, 29.48], [1.55, 1.75, 28.81], [0.0, 0.7, 27.99], [1.55, 9.02, 27.18], [0.0, 2.05, 26.36], [1.55, 3.06, 25.69], [0.0, 8.88, 24.98]], "relaxed_positions_A": [[0.0, 1.16, 7.21], [1.56, 5.27, 7.43], [0.01, 6.24, 7.7], [1.54, 7.88, 7.85], [0.0, 2.79, 8.13], [3.1, 9.12, 7.97], [1.55, 0.95, 8.09], [0.01, 4.9, 8.47], [1.55, 2.67, 9.29], [0.0, 6.64, 9.6], [1.55, 7.76, 9.94], [3.1, 9.22, 9.98], [1.55, 4.55, 10.07], [1.55, 1.39, 10.11], [0.0, 2.48, 10.46], [1.55, 6.49, 10.79], [0.0, 4.19, 11.41], [1.55, 8.2, 11.83], [0.0, 0.07, 12.12], [1.55, 1.5, 12.2], [3.1, 6.14, 12.2], [3.1, 2.93, 12.28], [1.55, 4.08, 12.56], [0.0, 8.09, 13.01], [1.55, 5.74, 13.58], [3.1, 0.48, 14.02], [1.55, 1.62, 14.31], [3.1, 3.06, 14.39], [1.55, 7.69, 14.39], [1.55, 4.49, 14.47], [0.0, 5.63, 14.75], [1.55, 0.37, 15.2], [3.1, 7.3, 15.76], [1.55, 2.03, 16.21], [0.0, 3.18, 16.49], [1.55, 4.61, 16.58], [3.1, 9.25, 16.58], [3.1, 6.04, 16.66], [1.55, 7.19, 16.94], [0.0, 1.92, 17.39], [1.55, 8.85, 17.95], [3.1, 3.59, 18.4], [1.55, 4.73, 18.68], [3.1, 6.17, 18.76], [1.55, 1.53, 18.76], [1.55, 7.6, 18.85], [0.0, 8.74, 19.13], [1.55, 3.5, 19.58], [0.0, 1.18, 20.12], [1.55, 5.17, 20.59], [0.0, 6.27, 20.85], [1.55, 7.72, 20.94], [3.1, 3.12, 20.89], [0.0, 9.24, 21.05], [1.55, 1.04, 21.35], [0.0, 5.06, 21.78], [1.55, 2.72, 22.34], [0.0, 6.77, 22.78], [1.55, 7.87, 22.88], [3.1, 9.17, 23.27], [1.55, 4.81, 23.15], [1.55, 1.68, 23.48], [0.0, 2.59, 23.31], [1.55, 6.74, 23.89], [1.55, 5.95, 43.13], [0.0, 5.36, 42.15], [1.55, 4.29, 41.27], [0.0, 6.66, 40.63], [1.55, 3.0, 39.75], [0.0, 3.94, 38.83], [1.55, 6.26, 38.29], [0.0, 5.33, 37.37], [1.55, 4.43, 36.42], [0.0, 6.75, 35.96], [1.55, 3.01, 35.01], [0.0, 3.9, 34.07], [1.55, 6.22, 33.6], [0.0, 5.33, 32.66], [1.55, 4.43, 31.71], [0.0, 6.75, 31.25], [1.55, 3.01, 30.31], [0.0, 3.95, 29.37], [1.55, 6.24, 28.86], [0.0, 5.31, 27.91], [1.55, 4.33, 26.95], [0.0, 6.62, 26.45], [1.55, 7.68, 25.58], [0.0, 3.93, 24.51], [1.55, 1.31, 43.13], [0.0, 0.72, 42.15], [1.55, 8.93, 41.27], [0.0, 2.02, 40.63], [1.55, 7.64, 39.75], [0.0, 8.58, 38.83], [1.55, 1.62, 38.29], [0.0, 0.69, 37.37], [1.55, 9.07, 36.42], [0.0, 2.11, 35.96], [1.55, 7.65, 35.01], [0.0, 8.54, 34.07], [1.55, 1.59, 33.6], [0.0, 0.69, 32.66], [1.55, 9.07, 31.71], [0.0, 2.11, 31.25], [1.55, 7.65, 30.31], [0.0, 8.63, 29.46], [1.55, 1.7, 28.79], [-0.0, 0.67, 27.96], [1.55, 8.9, 27.23], [0.0, 2.04, 26.41], [1.55, 2.92, 25.53], [0.0, 8.91, 25.04]], "largest_force_eV_per_A": 0.056}, "notes_on_the_results": {"warnings": ["CoF₂'s d shells can be filled in several ways of nearly equal energy, and no lower one was sought, in the bulk or in a slab. Its gap and the work are less sure for that."]}, "run_times": ["structure search with the learned potential PET-MAD and D3 (112 atoms): 246 s on 16 vCPUs (AMD EPYC).", "r²SCAN+rVV10 potentials and edges of a bulk crystal in our DFT code, 2 runs (6 to 8 atoms): 4 to 6 s each on 16 vCPUs (AMD EPYC).", "HSE06 band edges of a bulk crystal in our DFT code, 2 runs (6 to 8 atoms): 3 to 8 s each on 16 vCPUs (AMD EPYC).", "r²SCAN+rVV10 relaxation of a slab in our DFT code, 5 runs (48 to 112 atoms): 41 to 2,410 s each on 16 vCPUs (Intel Xeon).", "r²SCAN+rVV10 single point of a slab in our DFT code, 5 runs (48 to 112 atoms): 23 to 561 s each on 16 vCPUs (Intel Xeon)."]}